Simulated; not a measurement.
{"formula": "Mn6GeSi", "space_group": "P4/mmm", "property": "magnetic ground state among collinear orders", "method": {"name": "r²SCAN", "program": "dft", "known_error": "On metals of V to Ni other than oxides and halides in our tests, it told rightly whether a magnet has a net moment or is an antiferromagnet in 82 of 96, made strong magnets' net moments 14% too large on average, and gave moments to 13 of 22 that have no magnetic order. Its competing phases and elements may have used one too. Put on one zero, their energies agreed within 0.13 meV per atom in nine of ten, but about one magnetic run in fifty ended in another state."}, "notes": ["The moments are spins alone, and a site's is that within a sphere whose radius is about 0.4 of its atom's shortest bond.", "A label such as Mn1 counts that element's sites, in the structure's order.", "Moments that are too large can reverse the polarisation's sign, as they do in iron.", "In our tests r²SCAN made most magnetic metals' net moments too large, a few by over half. A weak moment can be several times too large, and even a large one may not be real.", "r²SCAN's large moments on Mn made several metals' volumes over 5% too large in our tests."], "caution": "Some of these results are doubtful; see the notes after them.", "values": {"magnetic_order": "ferrimagnetic", "kind_of_order_is_decided_in_this_method": false, "net_moment_μB_per_formula_unit": 0.26, "magnetisation_T": 0.029, "site_moments_μB": {"Mn1": 3.5, "Mn2": -3.2, "Mn3": [3.16, -3.16], "Ge": -0.07, "Si": 0.06}, "spin_polarisation_at_fermi_level_percent": -9, "list_of_orders": [{"order": "spins opposed in all of the Mn2–Mn3 pairs at 2.60 Å, none of the Mn3–Mn3 pairs at 2.68 Å and all of the Mn1–Mn3 pairs at 2.69 Å", "energy_meV_per_magnetic_atom": -106}, {"order": "the ground state's order (spins opposed in half of the Mn2–Mn3 pairs at 2.60 Å, none of the Mn3–Mn3 pairs at 2.68 Å and half of the Mn1–Mn3 pairs at 2.69 Å)", "energy_meV_per_magnetic_atom": -104}, {"order": "spins opposed in half of the Mn2–Mn3 pairs at 2.60 Å, none of the Mn3–Mn3 pairs at 2.68 Å and all of the Mn1–Mn3 pairs at 2.69 Å", "energy_meV_per_magnetic_atom": -103}, {"order": "parallel spins", "energy_meV_per_magnetic_atom": 0}]}, "structure": {"cell": {"a": 3.786, "c": 7.393}, "sites": [["Mn", "1a", 0, 0, 0], ["Mn", "1b", 0, 0, 0.5], ["Mn", "4i", 0, 0.5, 0.2584], ["Ge", "1c", 0.5, 0.5, 0], ["Si", "1d", 0.5, 0.5, 0.5]], "relaxed_in": "r²SCAN", "starting_structure": "a guess, made by putting other elements into another crystal's structure, and relaxing or resizing it with learned potentials"}, "ground_state": {"method": "r²SCAN", "program": "dft", "energy_above_hull_meV_per_atom": 37}, "notes_on_the_results": {"notes": ["By their coarse meshes of k-points, the list's energies can be several meV off.", "The polarisation is averaged over about 0.1 eV, and is negative since it favours the minority spin.", "Learned potentials relaxed some other structures of this formula and put them higher, and DFT didn't calculate them, so one may still be lower.", "The magnetic order is undecided, since the lowest states are too close to rank with confidence. One of them has a net moment of 3.7 μB per formula unit, and the values are for another. Spins are opposed in half of the Mn2–Mn3 pairs at 2.60 Å and in none of the Mn3–Mn3 pairs at 2.68 Å.", "This is the lowest state found from 38 collinear starts. The list's distances and energies, per Mn, are from rougher runs with fewer k-points, on one structure close to the final one. With the two compared states relaxed and with the full k-points, this state lies 109 meV per Mn below parallel spins. The order that is lowest in the list ends 3.5 meV per Mn above this one. The list leaves out further states, from −103 up.", "By our own fit to the orders' energies, the couplings compete. So a non-collinear order, which this search leaves out, may be lower.", "In its magnetic order, a distortion shifts atoms by up to 0.08 Å, which is averaged out in the structure that is given."]}}